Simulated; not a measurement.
{"formula": "Zn2PbAs2", "space_group": "P-3m1", "property": "plasma frequency and Fermi velocity", "method": {"name": "r²SCAN", "program": "The DFT code and BoltzTraP2 26.3.1", "known_error": "In our tests on 28 metals, its plasma frequencies missed the measured ones by 13% in the median and were mostly too high, most of all in the magnets Fe and FeSn, at 1.7 and 2.6 times the measured."}, "notes": ["BoltzTraP2 interpolated the bands from 604 irreducible k-points. The sums over the Fermi surface are at 300 K, without spin–orbit coupling. The plasma frequency is Drude's, unscreened. All electrons are taken to have one mean free path λ, which isn't calculated. Correlations that make electrons heavier are left out."], "caution": "Some of these results are doubtful; see the notes after them.", "values": {"plasma_frequency_eV": 1.28, "rms_fermi_velocity_1e5_m_per_s": 5.16, "resistivity_times_mean_free_path_1e-16_ohm_m2": 165, "lowest_plasma_frequency_eV": 1.18, "highest_plasma_frequency_eV": 1.47, "resistivity_times_mean_free_path_along_best_axis_1e-16_ohm_m2": 128, "resistivity_times_mean_free_path_along_worst_axis_1e-16_ohm_m2": 192}, "structure": {"cell": {"a": 4.202, "c": 7.241}, "sites": [["Zn", "2d", "1/3", "2/3", 0.3709], ["Pb", "1a", 0, 0, 0], ["As", "2d", "1/3", "2/3", 0.7314]], "relaxed_in": "r²SCAN", "starting_structure": "a guess, made by putting other elements into another crystal's structure, and relaxing or resizing it with learned potentials"}, "ground_state": {"method": "r²SCAN", "program": "dft", "energy_above_hull_meV_per_atom": 0, "magnetic_order": "none"}, "notes_on_the_results": {"notes": ["The plasma frequency is 1.18 eV in the ab plane and 1.47 along c, with a root mean square of 1.28. On their own k-mesh, these sums have 0.052 states per eV and atom at the Fermi level.", "The resistivity times λ is 192 × 10⁻¹⁶ Ω m² in the ab plane and 128 along c, with a harmonic mean of 165.", "In this method it has few carriers, whose number rests on a slight overlap of the bands, so these figures are only rough.", "The remaining notes are on the crystal's structure and ground state.", "Spin–orbit coupling takes the ground state's density of states at the Fermi level from 0.05 to 0.09 per eV per atom."]}, "run_times": {"this_property": ["r²SCAN single point with band energies, 4 runs (5 atoms, 450 k-points): from 13 s (bands at 94 k-points) to 31 s (bands at 320 k-points) on 4 vCPUs (Intel Xeon), summing to 97 s.", "r²SCAN single point with band energies (5 atoms, 450 k-points, bands at 604 k-points): 16 s on 16 vCPUs (Intel Xeon).", "BoltzTraP2, band interpolation and Boltzmann transport, 3 runs (5 atoms): from 5 s (2 bands, 94 irreducible k-points) to 9 s (3 bands, 604 irreducible k-points) on 4 vCPUs (AMD EPYC), summing to 21 s.", "Together these used 12 vCPU-minutes."]}}